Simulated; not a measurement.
{"series": "P in conducting carbides, at vacancies", "what_changes": "the host", "about": "These values are gathered from the members' own records, and the series may have further members that aren't given here. A pair of members is compared in the methods that have both. The methods disagree on it if two put it in opposite orders, each by more than any stated margin, and it's otherwise too close to tell if one is within that margin. Signs are counted likewise. A percentage is null where the mean size is within the margin. Agreement between methods doesn't show that they're right.", "quantities": [{"quantity": "the static solution energy from the guest's element, with the removed atom going to its own pure element, in eV", "methods_and_checks": ["The guest's element is taken as P₂ gas, which is not its standard state. Calculated in VASP, in an ideal crystal, at r²SCAN's structures, which began from learned potentials' searches. The other methods are single points. We found no sound measurement for this sort of guest and host, so these values are unchecked."], "members": [{"member": "TiC (C site)", "note": "In the lowest interstitial at least one of the host's atoms has left its own site, which may take a high barrier. The values assume that such an atom stays near, though it may go off altogether and leave the guest with a vacancy. By the quicker settings, the guest in the undisturbed crystal lies about 0.7 eV higher, and would have a higher solution energy, a stronger binding to vacancies and perhaps a lower barrier, by up to that much. Its own record lists a doubt.", "r²SCAN": 0.11, "r²SCAN+rVV10": -0.05, "PBEsol": -0.21, "RPBE": 0.35}, {"member": "TiC (Ti site)", "note": "In the lowest interstitial at least one of the host's atoms has left its own site, which may take a high barrier. The values assume that such an atom stays near, though it may go off altogether and leave the guest with a vacancy. By the quicker settings, the guest in the undisturbed crystal lies about 0.7 eV higher, and would have a higher solution energy, a stronger binding to vacancies and perhaps a lower barrier, by up to that much. That vacancy isn't a plain one: when alone a host atom leaves its site, and with the guest a host atom leaves its site. Its own record lists a doubt.", "r²SCAN": 4.17, "r²SCAN+rVV10": 4.1, "PBEsol": 3.51, "RPBE": 3.9}, {"member": "Ti₂AlC (Al site)", "r²SCAN": -1.7, "r²SCAN+rVV10": -1.93, "PBEsol": -2.05, "RPBE": -1.3}, {"member": "Ti₂AlC (C site)", "r²SCAN": 0.21, "r²SCAN+rVV10": 0.03, "PBEsol": -0.18, "RPBE": 0.42}, {"member": "Ti₂AlC (Ti site)", "note": "That vacancy isn't a plain one: when alone a host atom takes another element's site, and with the guest a host atom takes another element's site.", "r²SCAN": 0.29, "r²SCAN+rVV10": 0.09, "PBEsol": -0.06, "RPBE": 0.61}, {"member": "Mo₂C (C site)", "note": "This crystal has empty places, and in the lowest interstitial at least one of its atoms has left its own site, which may take a high barrier. By the quicker settings, the guest in the undisturbed crystal lies about 0.3 eV higher, and would have a higher solution energy, a stronger binding to vacancies and perhaps a lower barrier, by up to that much. Its own record lists a doubt.", "r²SCAN": 0.72, "r²SCAN+rVV10": 0.6, "PBEsol": 0.6, "RPBE": 1.03}, {"member": "Mo₂C (Mo site)", "note": "This crystal has empty places, and in the lowest interstitial at least one of its atoms has left its own site, which may take a high barrier. By the quicker settings, the guest in the undisturbed crystal lies about 0.3 eV higher, and would have a higher solution energy, a stronger binding to vacancies and perhaps a lower barrier, by up to that much. That vacancy isn't a plain one: with the guest a host atom leaves its site. Its own record lists a doubt.", "r²SCAN": 1.63, "r²SCAN+rVV10": 1.5, "PBEsol": 1.44, "RPBE": 1.89}, {"member": "TaC (C site)", "note": "Its own record lists a doubt.", "r²SCAN": 1.22, "r²SCAN+rVV10": 1.06, "PBEsol": 0.95, "RPBE": 1.49}, {"member": "TaC (Ta site)", "note": "Its own record lists a doubt.", "r²SCAN": 3.68, "r²SCAN+rVV10": 3.54, "PBEsol": 3.27, "RPBE": 3.73}, {"member": "WC (C site)", "note": "Its own record lists a doubt.", "r²SCAN": 0.17, "r²SCAN+rVV10": -0.01, "PBEsol": -0.07, "RPBE": 0.49}, {"member": "WC (W site)", "note": "Its own record lists a doubt.", "r²SCAN": 4.73, "r²SCAN+rVV10": 4.59, "PBEsol": 4.28, "RPBE": 4.74}], "agreement": {"margin": 0.03, "all methods": {"on_each_member's_sign": {"agree": 7, "disagree": 4}, "on_each_pair's_order": {"agree": 52, "disagree": 1, "too_close_to_tell": 2}}, "r²SCAN+rVV10 against r²SCAN": {"on_each_member's_sign": {"agree": 8, "disagree": 1, "too_close_to_tell": 2}, "on_each_pair's_order": {"agree": 55, "disagree": 0}, "mean_difference": -0.155, "mean_absolute_difference_as_percent_of_the_mean_size": 9.2, "mean_absolute_difference_in_changes_between_members_as_percent_of_their_mean_size": 2.2}, "PBEsol against r²SCAN": {"on_each_member's_sign": {"agree": 7, "disagree": 4}, "on_each_pair's_order": {"agree": 52, "disagree": 1, "too_close_to_tell": 2}, "mean_difference": -0.341, "mean_absolute_difference_as_percent_of_the_mean_size": 20.1, "mean_absolute_difference_in_changes_between_members_as_percent_of_their_mean_size": 7.2}, "RPBE against r²SCAN": {"on_each_member's_sign": {"agree": 11, "disagree": 0}, "on_each_pair's_order": {"agree": 54, "disagree": 1}, "mean_difference": 0.193, "mean_absolute_difference_as_percent_of_the_mean_size": 14.3, "mean_absolute_difference_in_changes_between_members_as_percent_of_their_mean_size": 9.0}}}, {"quantity": "the static binding energy of an interstitial guest to the vacancy, positive where they attract, in eV", "methods_and_checks": ["Calculated in VASP, in an ideal crystal, at r²SCAN's structures, which began from learned potentials' searches. The other methods are single points. We found no sound measurement for this sort of guest and host, so these values are unchecked."], "members": [{"member": "TiC (C site)", "note": "In the lowest interstitial at least one of the host's atoms has left its own site, which may take a high barrier. The values assume that such an atom stays near, though it may go off altogether and leave the guest with a vacancy. By the quicker settings, the guest in the undisturbed crystal lies about 0.7 eV higher, and would have a higher solution energy, a stronger binding to vacancies and perhaps a lower barrier, by up to that much. Its own record lists a doubt.", "r²SCAN": 3.99, "r²SCAN+rVV10": 4.1, "PBEsol": 3.54, "RPBE": 3.38}, {"member": "TiC (Ti site)", "note": "In the lowest interstitial at least one of the host's atoms has left its own site, which may take a high barrier. The values assume that such an atom stays near, though it may go off altogether and leave the guest with a vacancy. By the quicker settings, the guest in the undisturbed crystal lies about 0.7 eV higher, and would have a higher solution energy, a stronger binding to vacancies and perhaps a lower barrier, by up to that much. That vacancy isn't a plain one: when alone a host atom leaves its site, and with the guest a host atom leaves its site. Its own record lists a doubt.", "r²SCAN": 5.57, "r²SCAN+rVV10": 5.73, "PBEsol": 4.94, "RPBE": 4.62}, {"member": "Ti₂AlC (Al site)", "r²SCAN": 3.33, "r²SCAN+rVV10": 3.44, "PBEsol": 3.41, "RPBE": 3.16}, {"member": "Ti₂AlC (C site)", "r²SCAN": 1.75, "r²SCAN+rVV10": 1.71, "PBEsol": 1.69, "RPBE": 1.68}, {"member": "Ti₂AlC (Ti site)", "note": "That vacancy isn't a plain one: when alone a host atom takes another element's site, and with the guest a host atom takes another element's site.", "r²SCAN": 2.82, "r²SCAN+rVV10": 2.92, "PBEsol": 2.9, "RPBE": 2.7}, {"member": "Mo₂C (C site)", "note": "This crystal has empty places, and in the lowest interstitial at least one of its atoms has left its own site, which may take a high barrier. By the quicker settings, the guest in the undisturbed crystal lies about 0.3 eV higher, and would have a higher solution energy, a stronger binding to vacancies and perhaps a lower barrier, by up to that much. Its own record lists a doubt.", "r²SCAN": 2.0, "r²SCAN+rVV10": 2.0, "PBEsol": 1.99, "RPBE": 1.95}, {"member": "Mo₂C (Mo site)", "note": "This crystal has empty places, and in the lowest interstitial at least one of its atoms has left its own site, which may take a high barrier. By the quicker settings, the guest in the undisturbed crystal lies about 0.3 eV higher, and would have a higher solution energy, a stronger binding to vacancies and perhaps a lower barrier, by up to that much. That vacancy isn't a plain one: with the guest a host atom leaves its site. Its own record lists a doubt.", "r²SCAN": 2.58, "r²SCAN+rVV10": 2.74, "PBEsol": 2.99, "RPBE": 2.55}, {"member": "TaC (C site)", "note": "Its own record lists a doubt.", "r²SCAN": 5.52, "r²SCAN+rVV10": 5.61, "PBEsol": 5.27, "RPBE": 5.12}, {"member": "TaC (Ta site)", "note": "Its own record lists a doubt.", "r²SCAN": 5.86, "r²SCAN+rVV10": 6.09, "PBEsol": 6.69, "RPBE": 5.84}, {"member": "WC (C site)", "note": "Its own record lists a doubt.", "r²SCAN": 7.44, "r²SCAN+rVV10": 7.55, "PBEsol": 7.41, "RPBE": 6.98}, {"member": "WC (W site)", "note": "Its own record lists a doubt.", "r²SCAN": 6.75, "r²SCAN+rVV10": 6.96, "PBEsol": 7.15, "RPBE": 6.39}], "agreement": {"margin": 0.03, "all methods": {"on_each_member's_sign": {"agree": 11, "disagree": 0}, "on_each_pair's_order": {"agree": 53, "disagree": 2}}, "r²SCAN+rVV10 against r²SCAN": {"on_each_member's_sign": {"agree": 11, "disagree": 0}, "on_each_pair's_order": {"agree": 55, "disagree": 0}, "mean_difference": 0.113, "mean_absolute_difference_as_percent_of_the_mean_size": 2.8, "mean_absolute_difference_in_changes_between_members_as_percent_of_their_mean_size": 3.9}, "PBEsol against r²SCAN": {"on_each_member's_sign": {"agree": 11, "disagree": 0}, "on_each_pair's_order": {"agree": 53, "disagree": 2}, "mean_difference": 0.0336, "mean_absolute_difference_as_percent_of_the_mean_size": 6.8, "mean_absolute_difference_in_changes_between_members_as_percent_of_their_mean_size": 20.1}, "RPBE against r²SCAN": {"on_each_member's_sign": {"agree": 11, "disagree": 0}, "on_each_pair's_order": {"agree": 54, "disagree": 1}, "mean_difference": -0.295, "mean_absolute_difference_as_percent_of_the_mean_size": 6.8, "mean_absolute_difference_in_changes_between_members_as_percent_of_their_mean_size": 14.0}}}]}